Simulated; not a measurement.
{"series": "Single impacts of Ar at 25 eV on Si₀.₅Ge₀.₅(100)-(2×1), with one Cl on each dimer atom, along the normal", "what_changes": "the aim", "about": "These values are gathered from the members' own records, and the series may have further members that aren't given here. A pair of members is compared in the methods that have both. The methods disagree on it if two put it in opposite orders, each by more than any stated margin, and it's otherwise too close to tell if one is within that margin. Signs are counted likewise. A percentage is null where the mean size is within the margin. Agreement between methods doesn't show that they're right.", "quantities": [{"quantity": "the share of its energy that the projectile takes away, in %", "methods_and_checks": ["Each value is from one trajectory of a neutral atom into a slab at rest, by Born–Oppenheimer dynamics in VASP in the functional that is named. It hasn't been checked against measurements. The periodic cells are small, which can change what leaves and the damage. Such cells were tested against much larger ones with Ar, on a learned potential. Where either cell lost an atom off its top, both lost as many in about 70%. The counts of broken bonds differed by 28% of their mean. Bonds are judged by distance."], "members": [{"member": "a point 0.1 Å from the highest Si atom", "note": "In r²SCAN: The Ar is reflected, and keeps 0.32 eV (1.3% of its energy). Knocked off the top: GeCl₂. Once relaxed, atoms of the slab that have moved by over 1 Å: 2 Cl (the deepest began 1.9 Å above the host's top), of which 1 took a like atom's place. The furthest move is 3.69 Å. Bonds between its remaining atoms that are broken: 1 Ge–Cl. New ones: 1 Ge–Cl and 1 Si–Cl (2.05 to 2.65 Å). Its own record lists a doubt.", "r²SCAN": 1.3}, {"member": "a point 0.1 Å from the highest atom, which is Cl", "note": "In r²SCAN: The Ar is reflected, and keeps 1.55 eV (6.2% of its energy). Nothing else leaves within 498 fs. Once relaxed, atoms of the slab that have moved by over 1 Å: 1 Ge, 1 Si and 3 Cl (the deepest began 4.1 Å beneath the host's top). The furthest move is 3.97 Å. Bonds between its remaining atoms that are broken: 2 Ge–Si, 2 Ge–Ge and 2 Ge–Cl. New ones: 3 Ge–Ge, 3 Ge–Si and 2 Si–Cl (2.08 to 2.86 Å). Its own record lists a doubt.", "r²SCAN": 6.2}, {"member": "a point 0.1 Å from the middle of the widest gap between the top atoms", "note": "In r²SCAN: The Ar is reflected, and keeps 2.66 eV (10.6% of its energy). Nothing else leaves within 397 fs. Once relaxed, atoms of the slab that have moved by over 1 Å: 1 Ge (it began 2.6 Å beneath the host's top). The furthest move is 4.45 Å. Bonds between its remaining atoms that are broken: 3 Ge–Ge. New ones: 6 Ge–Si and 2 Ge–Ge (2.37 to 2.85 Å). Its own record lists a doubt.", "r²SCAN": 10.6}, {"member": "point 1 of an evenly scattered sequence", "note": "In r²SCAN: The Ar is reflected, and keeps 3.65 eV (14.6% of its energy). Nothing else leaves within 344 fs. Once relaxed, atoms of the slab that have moved by over 1 Å: 1 Ge and 2 Cl (the deepest began level with the host's top). The furthest move is 5.56 Å. Bonds between its remaining atoms that are broken: 2 Ge–Ge, 1 Ge–Si and 1 Ge–Cl. New ones: 5 Ge–Ge, 3 Ge–Si and 1 Si–Cl (2.05 to 2.88 Å). Its own record lists a doubt.", "r²SCAN": 14.6}, {"member": "point 2 of an evenly scattered sequence", "note": "In r²SCAN: The Ar is reflected, and keeps 3.44 eV (13.8% of its energy). Nothing else leaves within 586 fs. No bond is left broken or new. Its own record lists a doubt.", "r²SCAN": 13.8}]}, {"quantity": "the projectile's greatest depth beneath the host's highest atom, in Å", "methods_and_checks": ["Each value is from one trajectory of a neutral atom into a slab at rest, by Born–Oppenheimer dynamics in VASP in the functional that is named. It hasn't been checked against measurements."], "members": [{"member": "a point 0.1 Å from the highest Si atom", "note": "Its own record lists a doubt.", "r²SCAN": -2.21}, {"member": "a point 0.1 Å from the highest atom, which is Cl", "note": "Its own record lists a doubt.", "r²SCAN": -3.18}, {"member": "a point 0.1 Å from the middle of the widest gap between the top atoms", "note": "Its own record lists a doubt.", "r²SCAN": 1.17}, {"member": "point 1 of an evenly scattered sequence", "note": "Its own record lists a doubt.", "r²SCAN": -2.91}, {"member": "point 2 of an evenly scattered sequence", "note": "Its own record lists a doubt.", "r²SCAN": 2.22}]}, {"quantity": "the greatest kinetic energy of any of the slab's atoms, in eV", "methods_and_checks": ["Each value is from one trajectory of a neutral atom into a slab at rest, by Born–Oppenheimer dynamics in VASP in the functional that is named. It hasn't been checked against measurements."], "members": [{"member": "a point 0.1 Å from the highest Si atom", "note": "Its own record lists a doubt.", "r²SCAN": 15.19}, {"member": "a point 0.1 Å from the highest atom, which is Cl", "note": "Its own record lists a doubt.", "r²SCAN": 14.29}, {"member": "a point 0.1 Å from the middle of the widest gap between the top atoms", "note": "Its own record lists a doubt.", "r²SCAN": 11.67}, {"member": "point 1 of an evenly scattered sequence", "note": "Its own record lists a doubt.", "r²SCAN": 14.75}, {"member": "point 2 of an evenly scattered sequence", "note": "Its own record lists a doubt.", "r²SCAN": 3.88}]}, {"quantity": "the potential energy at the step with the greatest force on the projectile, in eV", "methods_and_checks": ["Single points in VASP on structures from one r²SCAN trajectory for each member, counted from the slab at rest and the projectile far away. All the methods share those structures, and what an impact leaves is partly chance, so their agreement doesn't make a jump between members a trend. No such energy has been checked against a measurement."], "members": [{"member": "a point 0.1 Å from the highest Si atom", "note": "Its own record lists a doubt.", "r²SCAN": 11.57, "r²SCAN+rVV10": 11.45, "PBEsol": 10.84, "RPBE": 11.7}, {"member": "a point 0.1 Å from the highest atom, which is Cl", "note": "Its own record lists a doubt.", "r²SCAN": 14.07, "r²SCAN+rVV10": 13.96, "PBEsol": 13.26, "RPBE": 14.2}, {"member": "a point 0.1 Å from the middle of the widest gap between the top atoms", "note": "Its own record lists a doubt.", "r²SCAN": 17.7, "r²SCAN+rVV10": 17.47, "PBEsol": 16.63, "RPBE": 18.33}, {"member": "point 1 of an evenly scattered sequence", "note": "Its own record lists a doubt.", "r²SCAN": 12.61, "r²SCAN+rVV10": 12.51, "PBEsol": 11.86, "RPBE": 12.77}, {"member": "point 2 of an evenly scattered sequence", "note": "Its own record lists a doubt.", "r²SCAN": 6.2, "r²SCAN+rVV10": 6.08, "PBEsol": 5.57, "RPBE": 6.45}], "agreement": {"margin": 0.2, "all methods": {"on_each_member's_sign": {"agree": 5, "disagree": 0}, "on_each_pair's_order": {"agree": 10, "disagree": 0}}, "r²SCAN+rVV10 against r²SCAN": {"on_each_member's_sign": {"agree": 5, "disagree": 0}, "on_each_pair's_order": {"agree": 10, "disagree": 0}, "mean_difference": -0.136, "mean_absolute_difference_as_percent_of_the_mean_size": 1.1, "mean_absolute_difference_in_changes_between_members_as_percent_of_their_mean_size": 1.1}, "PBEsol against r²SCAN": {"on_each_member's_sign": {"agree": 5, "disagree": 0}, "on_each_pair's_order": {"agree": 10, "disagree": 0}, "mean_difference": -0.798, "mean_absolute_difference_as_percent_of_the_mean_size": 6.4, "mean_absolute_difference_in_changes_between_members_as_percent_of_their_mean_size": 3.8}, "RPBE against r²SCAN": {"on_each_member's_sign": {"agree": 5, "disagree": 0}, "on_each_pair's_order": {"agree": 10, "disagree": 0}, "mean_difference": 0.26, "mean_absolute_difference_as_percent_of_the_mean_size": 2.1, "mean_absolute_difference_in_changes_between_members_as_percent_of_their_mean_size": 4.4}}}, {"quantity": "the lasting energy of the relaxed slab and of all that left it, in eV", "methods_and_checks": ["Single points in VASP on structures from one r²SCAN trajectory for each member, counted from the slab at rest and the projectile far away. All the methods share those structures, and what an impact leaves is partly chance, so their agreement doesn't make a jump between members a trend. No such energy has been checked against a measurement. The periodic cells are small, which can change what leaves and the damage. Such cells were tested against much larger ones with Ar, on a learned potential. Where either cell lost an atom off its top, both lost as many in about 70%. The counts of broken bonds differed by 28% of their mean. Bonds are judged by distance."], "members": [{"member": "a point 0.1 Å from the highest Si atom", "note": "One k-point couples the damage to its periodic images, so each method's value includes +0.33 eV, by which a shifted 2×2 mesh changes r²SCAN's on the same structures. Its own record lists a doubt.", "r²SCAN": 4.68, "r²SCAN+rVV10": 5.03, "PBEsol": 4.28, "RPBE": 3.4}, {"member": "a point 0.1 Å from the highest atom, which is Cl", "note": "One k-point couples the damage to its periodic images, so each method's value includes +0.62 eV, by which a shifted 2×2 mesh changes r²SCAN's on the same structures. Its own record lists a doubt.", "r²SCAN": 6.99, "r²SCAN+rVV10": 6.82, "PBEsol": 5.58, "RPBE": 6.34}, {"member": "a point 0.1 Å from the middle of the widest gap between the top atoms", "note": "One k-point couples the damage to its periodic images, so each method's value includes +0.31 eV, by which a shifted 2×2 mesh changes r²SCAN's on the same structures. Its own record lists a doubt.", "r²SCAN": 6.92, "r²SCAN+rVV10": 6.88, "PBEsol": 5.88, "RPBE": 6.06}, {"member": "point 1 of an evenly scattered sequence", "note": "One k-point couples the damage to its periodic images, so each method's value includes +0.09 eV, by which a shifted 2×2 mesh changes r²SCAN's on the same structures. Its own record lists a doubt.", "r²SCAN": 4.85, "r²SCAN+rVV10": 4.74, "PBEsol": 3.9, "RPBE": 4.39}, {"member": "point 2 of an evenly scattered sequence", "note": "No bond is left broken or new. Its own record lists a doubt."}], "agreement": {"margin": 0.3, "all methods": {"on_each_member's_sign": {"agree": 4, "disagree": 0}, "on_each_pair's_order": {"agree": 4, "disagree": 1, "too_close_to_tell": 1}}, "r²SCAN+rVV10 against r²SCAN": {"on_each_member's_sign": {"agree": 4, "disagree": 0}, "on_each_pair's_order": {"agree": 4, "disagree": 0, "too_close_to_tell": 2}, "mean_difference": 0.0075, "mean_absolute_difference_as_percent_of_the_mean_size": 2.9, "mean_absolute_difference_in_changes_between_members_as_percent_of_their_mean_size": 18.1}, "PBEsol against r²SCAN": {"on_each_member's_sign": {"agree": 4, "disagree": 0}, "on_each_pair's_order": {"agree": 4, "disagree": 0, "too_close_to_tell": 2}, "mean_difference": -0.95, "mean_absolute_difference_as_percent_of_the_mean_size": 16.2, "mean_absolute_difference_in_changes_between_members_as_percent_of_their_mean_size": 34.7}, "RPBE against r²SCAN": {"on_each_member's_sign": {"agree": 4, "disagree": 0}, "on_each_pair's_order": {"agree": 4, "disagree": 0, "too_close_to_tell": 2}, "mean_difference": -0.813, "mean_absolute_difference_as_percent_of_the_mean_size": 13.9, "mean_absolute_difference_in_changes_between_members_as_percent_of_their_mean_size": 29.7}}}]}